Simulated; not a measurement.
{"formula": "FrLaS2", "space_group": "R-3m", "property": "orbital make-up of the electronic states", "method": {"name": "r²SCAN+rVV10, with Löwdin's projections of the states", "program": "our DFT code", "known_error": "In our tests on 61 crystals, our DFT code and VASP agreed within 0.05 eV on a centre and 1 point on a share nine times in ten, but another choice of orbitals often changes a share by 10 to 60% of itself, and typically moves a centre by 0.1 eV, or by 0.3 for an early metal's d and 0.7 for a metal's p."}, "notes": ["Our DFT code projects the states on free atoms' orbitals, made orthogonal by Löwdin's method, and our own script averages over energy, so counts and shares are approximate.", "A shell's centre is the mean energy of the middle 80% of its filled states, over all its element's atoms, and its marks are the means around their 10% and 90% points. Its count includes its share of the bonds, so a formally empty shell has one too.", "Energies are from the valence-band top, and states are counted down to −12 eV, or −17 for La 5d and S 3p. A shell may have gaps between its marks, so its centre is a mean and needn't be a level. Weight in a distant band can pull a mark far out, and the centre too.", "The shares of the highest filled and the lowest empty state are means over any states that are degenerate with them. Those within 0.3 eV can differ, since a flatter band nearby can outweigh that state.", "The rest of the states lies in shells that aren't named, such as most elements' outer s, or in no orbital, as between the atoms. Most metals' empty p shells aren't projected on, so their neighbours' counts and shares take in part of that weight.", "The d shell of La is wide enough to take in part of the neighbours' states, so its weight in the filled states can be too high.", "The f shell of La is empty in the free atom, so its count is mixed in from other states, and its weight in the filled states depends much on the projection.", "The values leave out spin–orbit coupling.", "The remaining notes are on the crystal's structure and ground state.", "Nearly all the compounds of Fr from which the hull is built are copies of like elements' compounds, so a missing competing phase is likelier than usual.", "The gap in r²SCAN+rVV10 is typically 20 to 30% too narrow, by our tests."], "values": {"filled_shells": {"La 5d": {"electrons_per_atom": 1.7, "centre_eV": null, "lower_mark_eV": null, "upper_mark_eV": -0.6}, "La 4f": {"electrons_per_atom": 0.2, "centre_eV": -0.49, "lower_mark_eV": -3.6, "upper_mark_eV": -0.1}, "S 3p": {"electrons_per_atom": 4.9, "centre_eV": -0.9, "lower_mark_eV": -1.8, "upper_mark_eV": -0.2}}, "shares_within_0.3_eV_of_the_valence_band_top_percent": {"S 3p": 89, "La 4f": 4, "La 5d": 2, "the rest": 5}, "shares_within_0.3_eV_of_the_conduction_band_bottom_percent": {"La 5d": 60, "S 3p": 5, "La 4f": 2, "the rest": 33}, "shares_of_the_highest_filled_state_percent": {"S 3p": 91, "La 4f": 5, "the rest": 4}, "shares_of_the_lowest_empty_state_percent": {"La 5d": 61, "S 3p": 4, "the rest": 35}}, "structure": {"cell": {"a": 4.32, "c": 24.57}, "sites": [["Fr", "3a", 0, 0, 0], ["La", "3b", 0, 0, 0.5], ["S", "6c", 0, 0, 0.2282]], "relaxed_in": "r²SCAN+rVV10", "starting_structure": "a guess, made by putting other elements into another crystal's structure, with its cell estimated from like compounds, by learned potentials and a fit to DFT's volumes"}, "ground_state": {"method": "r²SCAN+rVV10", "program": "our DFT code", "energy_above_hull_meV_per_atom": 0, "magnetic_order": "none"}, "notes_on_the_results": {"notes": ["Part of La 5d lies far down, among the s bands, which pull its lower mark down to −10.6 eV, and can pull its centre too, which comes out at −2.34 eV, so neither is given as a value."]}, "run_times": {"this_property": ["Our DFT code, r²SCAN+rVV10 single point with density of states (4 atoms, 7×7×7 k-mesh, 15×15×15 k-mesh for the density of states): 18 s on 16 vCPUs (Intel Xeon)."]}}